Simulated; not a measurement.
{"formula": "YIr6Ge3Si", "space_group": "P-6m2", "property": "plasma frequency and Fermi velocity", "method": {"name": "r²SCAN", "program": "The DFT code and BoltzTraP2 26.3.1", "known_error": "In our tests on 28 metals, its plasma frequencies missed the measured ones by 13% in the median and were mostly too high, most of all in the magnets Fe and FeSn, at 1.7 and 2.6 times the measured."}, "notes": ["BoltzTraP2 interpolated the bands from 666 irreducible k-points. The sums over the Fermi surface are at 300 K, without spin–orbit coupling. The plasma frequency is Drude's, unscreened. All electrons are taken to have one mean free path λ, which isn't calculated. Correlations that make electrons heavier are left out."], "structure": {"cell": {"a": 7.113, "c": 3.858}, "sites": [["Y", "1a", 0, 0, 0], ["Ir", "3j", 0.5303, 0.4697, 0], ["Ir", "3k", 0.2018, 0.7982, 0.5], ["Ge", "3k", 0.8058, 0.1942, 0.5], ["Si", "1c", "1/3", "2/3", 0]], "relaxed_in": "r²SCAN", "starting_structure": "a guess, made by putting other elements into another crystal's structure, and relaxing or resizing it with learned potentials"}, "values": {"plasma_frequency_eV": 2.73, "rms_fermi_velocity_1e5_m_per_s": 3.57, "resistivity_times_mean_free_path_1e-16_ohm_m2": 26.8, "lowest_plasma_frequency_eV": 2.51, "highest_plasma_frequency_eV": 3.14, "resistivity_times_mean_free_path_along_best_axis_1e-16_ohm_m2": 23.6, "resistivity_times_mean_free_path_along_worst_axis_1e-16_ohm_m2": 28.7}, "ground_state": {"method": "r²SCAN", "program": "dft", "energy_above_hull_meV_per_atom": 0, "magnetic_order": "none"}, "notes_on_the_results": {"notes": ["The plasma frequency is 2.51 eV in the ab plane and 3.14 along c, with a root mean square of 2.73. On their own k-mesh, these sums have 0.34 states per eV and atom at the Fermi level.", "The resistivity times λ is 28.7 × 10⁻¹⁶ Ω m² in the ab plane and 23.6 along c, with a harmonic mean of 26.8."]}, "run_times": {"this_property": ["r²SCAN single point with band energies (11 atoms, 360 k-points, bands at 56 k-points): 28 s on 4 vCPUs (AMD EPYC).", "r²SCAN single point with band energies, 6 runs (11 atoms, 360 k-points): from 12 s (bands at 108 k-points) to 33 s (bands at 320 k-points) on 16 vCPUs (AMD EPYC), summing to 2.4 min.", "BoltzTraP2, band interpolation and Boltzmann transport, 4 runs (11 atoms, 6 bands): from 4 s (273 irreducible k-points) to 7 s (666 irreducible k-points) on 4 vCPUs (AMD EPYC), summing to 21 s.", "Together these used 42 vCPU-minutes."]}}